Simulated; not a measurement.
{"formula": "Cm2O2S", "space_group": "P-3m1", "property": "Bader charges", "method": {"name": "r²SCAN, with Bader's analysis of the density", "program": "our DFT code", "known_error": "In our tests on over 100 crystals, our DFT code's and VASP's mean charges of an element differed by 0.01 e in the median, and by about 0.3 e at most, in perchlorates, where our DFT code's match a calculation with all the electrons."}, "notes": ["A Bader charge is not an oxidation state: in a salt it's usually smaller, and in an alloy it also counts how the atoms share the space.", "Our own script averages the atoms' charges, and gives any maximum of the density on a bond between two like atoms of a non-metal or metalloid to those atoms.", "The values leave out spin–orbit coupling.", "The remaining notes are on the crystal's structure and ground state.", "Rough estimates, from structures that learned potentials relaxed, put some other structures of this formula higher, and DFT didn't calculate them.", "Nearly all the compounds of Cm from which the hull is built are copies of like elements' compounds, so a missing competing phase is likelier than usual.", "The gap in r²SCAN is typically 20 to 30% too narrow, by our tests.", "With spin–orbit coupling a gap in r²SCAN is usually too narrow, so it needn't be nearer the real one than the gap without.", "r²SCAN can choose the wrong magnetic order, or give one to a crystal that really has none."], "structure": {"cell": {"a": 3.914, "c": 6.746}, "sites": [["Cm", "2d", "1/3", "2/3", 0.2795], ["O", "2d", "1/3", "2/3", 0.6283], ["S", "1a", 0, 0, 0]], "relaxed_in": "r²SCAN", "starting_structure": "a guess, made by putting other elements into another crystal's structure, with its cell estimated from like compounds, by learned potentials and a fit to DFT's volumes"}, "values": {"mean_charges_e": {"Cm": 2.01, "O": -1.35, "S": -1.33}, "mean_basin_volumes_Å3": {"Cm": 17.9, "O": 13.7, "S": 26.2}}, "ground_state": {"method": "r²SCAN", "program": "our DFT code", "energy_above_hull_meV_per_atom": 0, "magnetic_order": "antiferromagnetic"}, "run_times": {"this_property": ["Our DFT code, r²SCAN single point with Bader charges (20 atoms, 144 k-points, spin-polarised): 63 s on 16 vCPUs (Intel Xeon)."]}}